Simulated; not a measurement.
{"property": "nucleation of a metal on a surface: a small cluster, flat against heaped", "metal": "Mo", "atoms": 6, "substrate": "bare ZrN(100)", "series": ["Mo clusters on bare ZrN(100), by the number of atoms", "Clusters of 6 atoms on bare ZrN(100), by the metal", "Clusters of 6 Mo atoms, by the substrate"], "slab": "The slab was cut from the bulk crystal, with 4 atomic layers. The lowest 2 are held at the bulk's places. Its cell has 104 atoms. ", "method": "Plane-wave PAW DFT, with a dipole correction, a 3×3 k-mesh and 0.15 eV of Gaussian smearing, from which the energies are extrapolated to none. r²SCAN+rVV10 (cutoff 510 eV) chose the structures. RPBE (510 eV) and PBEsol (510 eV) relaxed those again wherever they give a value, with no wider search. All are on r²SCAN+rVV10's lattice. In the DFT code each final energy had a search for lower electronic states with collinear spins, which doesn't try every magnetic order. There is no spin–orbit, zero-point or thermal term, and no vibrations were calculated. The free atom is in each method's lowest state, which needn't be the real atom's.", "search": "The learned potentials PET-MAD-S v1.6.0 and PET-OMat-S v1.0.0 (with D3) and a third one relaxed 490 random, grown and altered starts, and any that split or came within 4.3 Å of its periodic image was dropped. r²SCAN+rVV10 at 450 eV on a 2×2 k-mesh shifted off Γ began to relax 23 of their low structures, and went on with 6, of which 2 had the full settings. A potential also chose some of the relaxations' steps, but every structure here ends on DFT's own forces (at most 0.06 eV/Å, or 0.08 in the other relaxed methods).", "definitions": "A cluster is heaped if an atom sits on top of others, or stands over 1.2 Å above one and clearly further from the slab, so an upright one counts. Any other is called flat, and can be tilted, puckered or even three-dimensional. Either may be a saddle. One under which a bond of the slab has parted counts apart, as reacted. Reactions, alloying and defects weren't searched for. But for their difference, the energies are of the lower of flat and heaped, and a positive binding is a gain.", "known_errors": "This method missed our own marks against measurements. In r²SCAN+rVV10, dimers' binding on metals had a median error of 47% (0.09 eV; always guessing the measured median gives 34%), too strong in 6 of 14, with the right sign in 10 of 11 changes over 0.1 eV. Lone atoms' binding, nearly all on metals, had a median error of 26% (0.53 eV; always guessing the measured median gives 15%), too strong in 21 of 26, with the right sign in 48 of 62 changes over 0.1 eV. Whether the flat cluster of six is the lower gave the observed wetting in 50 of 59 pairs, and wrongly said 'wets' in 9 and 'does not wet' in 0, while guessing that metals alone are wetted gets 50. No nitride, silica or passivated face was among these. A search of twice the effort from another seed, on 25 random pairs of this sort, ended over 0.1 eV lower for 8 of 129 structures and as much higher for 1 (by at most 1.2 eV, or 11% of that one's binding against free atoms). It found 6 forms that the first hadn't, and missed 3. With a denser mesh (and a metal one layer thicker) or a wider sheet, the binding per atom of 12 clusters of four against free atoms moved by at most 0.09 eV (2%). Heaped less flat moved by at most 0.11 eV (10% of its mean size), but for one case whose new search missed the lowest heap, by 2.0 eV.", "doubts": ["Some of these results are doubtful; see the notes after them."], "energies_eV": {"heaped less flat, for the whole cluster (positive if flat is lower)": {"r²SCAN+rVV10": -0.2, "RPBE": -0.78, "PBEsol": -0.32}, "binding per atom, against lone adatoms": {"r²SCAN+rVV10": 1.52, "RPBE": 1.61, "PBEsol": 1.74}, "binding of the last atom, against a lone adatom": {"r²SCAN+rVV10": 1.75, "RPBE": 2.12, "PBEsol": 2.08}, "energy per atom over the bulk metal": {"r²SCAN+rVV10": 1.78, "RPBE": 1.63, "PBEsol": 1.76}, "binding per atom, against free atoms": {"r²SCAN+rVV10": 4.21, "RPBE": 4.02, "PBEsol": 5.36}, "binding against two clusters, of 4 and 2 atoms": {"r²SCAN+rVV10": 1.66, "RPBE": 2.2, "PBEsol": 1.88}, "binding against two clusters, of 3 and 3 atoms": {"r²SCAN+rVV10": 3.08, "RPBE": 3.5, "PBEsol": 3.3}}, "agreement_on_the_sign": {"heaped less flat, for the whole cluster (positive if flat is lower)": "all 3 methods agree", "binding per atom, against lone adatoms": "all 3 methods agree"}, "structures_in_r²SCAN+rVV10": {"surface_cell_ang": [[11.67, 0.0], [0.0, 11.67]], "flat": {"shape": "planar", "raised_atoms": 0, "distances_between_neighbours_ang": [2.33, 2.34, 2.34, 2.85, 2.86, 2.86, 2.87], "each_atom's_nearest_in_the_slab_ang": ["N 2.06", "N 2.06", "N 2.05", "N 2.08", "N 2.07", "N 2.07"], "heights_over_the_clean_slab's_highest_atom_but_H_ang": [1.82, 1.89, 1.81, 1.9, 1.9, 1.89], "largest_move_of_a_slab_atom_but_H_ang": 0.19, "bader_charge_e": -0.44, "atoms'_Hirshfeld_moments_muB": [0.2, 0.6, 0.2, 0.7, 0.7, 0.6], "moment_of_the_cell_muB": 3.1, "work_function_eV": 3.83, "binding_within_the_cluster_lifted_off_and_frozen_eV": 10.67, "binding_of_that_frozen_cluster_to_the_slab_eV": 14.4, "distance_to_its_periodic_image_ang": 5.7, "atoms_from_its_middle_ang": ["Mo -0.65 -0.95 -0.05", "Mo -3.05 0.60 0.02", "Mo 0.66 0.98 -0.06", "Mo -1.73 2.53 0.03", "Mo 3.03 -0.61 0.03", "Mo 1.74 -2.55 0.02"], "nearest_slab_atoms_ang": ["N 0.90 1.36 -2.06", "N -0.90 -1.35 -2.05", "N -3.58 0.44 -1.96", "N 3.58 -0.44 -1.96", "N 1.80 -3.12 -1.97", "N -1.79 3.12 -1.96", "Zr -1.33 0.88 -2.07", "Zr 1.33 -0.88 -2.07", "Zr 4.09 -2.73 -1.85", "Zr -4.09 2.73 -1.85", "Zr -3.17 -1.87 -1.90", "Zr -0.48 -3.65 -1.90", "Zr 0.48 3.65 -1.90", "Zr 3.17 1.87 -1.90", "Zr -5.83 0.00 -1.84"]}, "heaped": {"shape": "three-dimensional", "raised_atoms": 2, "distances_between_neighbours_ang": [2.19, 2.43, 2.44, 2.44, 2.44, 2.61, 2.68, 2.68, 2.83, 2.83, 2.89], "each_atom's_nearest_in_the_slab_ang": ["N 2.08", "N 2.08", "Zr 3.80", "Zr 4.13", "N 2.10", "N 2.10"], "heights_over_the_clean_slab's_highest_atom_but_H_ang": [1.88, 1.88, 3.63, 3.95, 1.92, 1.92], "largest_move_of_a_slab_atom_but_H_ang": 0.18, "bader_charge_e": -0.43, "atoms'_Hirshfeld_moments_muB": [0.2, -0.2, 0.0, 0.0, -0.5, 0.6], "moment_of_the_cell_muB": -0.1, "work_function_eV": 3.49, "binding_within_the_cluster_lifted_off_and_frozen_eV": 12.9, "binding_of_that_frozen_cluster_to_the_slab_eV": 12.37, "distance_to_its_periodic_image_ang": 8.1, "atoms_from_its_middle_ang": ["Mo -0.72 1.53 -0.65", "Mo 1.69 -0.07 -0.65", "Mo 0.98 1.48 1.10", "Mo -0.22 -0.33 1.42", "Mo 0.23 -2.02 -0.61", "Mo -1.95 -0.58 -0.61"], "nearest_slab_atoms_ang": ["N -0.65 1.96 -2.68", "N 2.06 0.16 -2.68", "N 0.25 -2.56 -2.64", "N -2.46 -0.76 -2.64", "Zr -0.18 -0.28 -2.70", "Zr -3.00 1.55 -2.56", "Zr 2.59 -2.17 -2.57", "Zr -2.03 -3.05 -2.55", "Zr 1.63 2.46 -2.51", "Zr -1.14 4.20 -2.56", "Zr 4.31 0.58 -2.56"]}}, "lone_adatom": {"binding_against_the_free_atom_eV": {"r²SCAN+rVV10": 2.69, "RPBE": 2.41, "PBEsol": 3.62}, "in_r²SCAN+rVV10": {"each_atom's_nearest_in_the_slab_ang": ["N 1.96"], "heights_over_the_clean_slab's_highest_atom_but_H_ang": [1.73], "largest_move_of_a_slab_atom_but_H_ang": 0.23, "bader_charge_e": -0.53, "atoms'_Hirshfeld_moments_muB": [0.7], "moment_of_the_cell_muB": 0.4, "work_function_eV": 2.47}}, "free_atom's_unpaired_electrons": {"r²SCAN+rVV10": 6.0, "RPBE": 6.0, "PBEsol": 6.0}, "bulk_metal_cohesive_energy_eV": {"r²SCAN+rVV10": 5.99, "RPBE": 5.65, "PBEsol": 7.12}, "clean_slab_in_r²SCAN+rVV10": {"work_function_eV": 2.29}, "other_runs": "Those of the lone adatom, the clean slab and the other references are in this pair's record of two atoms, and each smaller cluster's in its own.", "notes_on_the_results": {"doubts": ["The program questioned the state or energy of the heaped cluster of 5 in RPBE (density_in_vacuum), the heaped cluster in r²SCAN+rVV10 (density_in_vacuum) and the heaped cluster in RPBE (density_in_vacuum)."]}, "run_times": ["relaxations with a learned potential, and not DFT, 5 runs (110 atoms): 1 to 25 s each on one shared H100.", "search for a cluster's structures on the learned potential PET-MAD-S v1.6.0 (110 atoms): 630 s on 8 vCPUs (AMD EPYC).", "search for a cluster's structures on the learned potential PET-OMat-S v1.0.0 (110 atoms): 485 s on 8 vCPUs (AMD EPYC).", "r²SCAN+rVV10 points of a first look at a cluster, in the DFT code, 8 runs (110 atoms): 226 to 685 s each on 16 vCPUs (AMD EPYC, Intel Xeon).", "r²SCAN+rVV10 points of a first look at a cluster (first steps chosen on PET-MAD-S v1.6.0, corrected to them), in the DFT code, 7 runs (110 atoms): 250 to 713 s each on 16 vCPUs (AMD EPYC, Intel Xeon).", "r²SCAN+rVV10 points of a first look at a cluster (first steps chosen on PET-OMat-S v1.0.0, corrected to them), in the DFT code, 8 runs (110 atoms): 227 to 659 s each on 16 vCPUs (AMD EPYC, Intel Xeon).", "r²SCAN+rVV10 points that relax a cluster (first steps chosen on PET-OMat-S v1.0.0, corrected to them), in the DFT code, 4 runs (110 atoms): 554 to 973 s each on 16 vCPUs (AMD EPYC, Intel Xeon).", "r²SCAN+rVV10 points that relax a cluster (first steps chosen on PET-MAD-S v1.6.0, corrected to them), in the DFT code (110 atoms): 694 s on 16 vCPUs (Intel Xeon).", "r²SCAN+rVV10 points that relax a cluster, with the search for lower states (first steps chosen on PET-OMat-S v1.0.0, corrected to them), in the DFT code, 2 runs (110 atoms): 3,251 to 4,088 s each on 32 vCPUs (AMD EPYC, Intel Xeon).", "RPBE points that relax a cluster, with the search for lower states (first steps chosen on PET-OMat-S v1.0.0, corrected to them), in the DFT code, 2 runs (110 atoms): 952 to 983 s each on 32 vCPUs (AMD EPYC).", "PBEsol points that relax a cluster, with the search for lower states (first steps chosen on PET-OMat-S v1.0.0, corrected to them), in the DFT code, 2 runs (110 atoms): 866 to 2,064 s each on 32 vCPUs (Intel Xeon).", "r²SCAN+rVV10 single points of a cluster lifted off its slab, with the search for lower states, in the DFT code, 2 runs (6 atoms): 238 to 453 s each on 8 vCPUs (AMD EPYC)."]}